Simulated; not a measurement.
{"series": "On the (110) face of a rutile dioxide, SF₄ hands one F to a metal atom, while the rest of it bonds to an O atom", "what_changes": "the compound", "about": "These values are gathered from the members' own records, and the series may have further members that aren't given here. A pair of members is compared in the methods that have both. The methods disagree on it if two put it in opposite orders, each by more than any stated margin, and it's otherwise too close to tell if one is within that margin. Signs are counted likewise. A percentage is null where the mean size is within the margin. Agreement between methods doesn't show that they're right.", "quantities": [{"quantity": "the reaction energy, in eV", "methods_and_checks": ["A model of a step in thermal atomic layer etching. Materials and reagents are varied systematically, so this pair needn't be a known or workable etch. A star marks what is bound to the surface. Each gas is the one written molecule, though some would condense or form dimers, as those of Al and Ga do strongly. Plane-wave PAW DFT on slabs in the DFT code, with no zero-point terms. A learned potential proposed the structures, r²SCAN+rVV10 converged them, and any other method is a single point on those. This sort of step hasn't been checked against measurements on surfaces. RPBE has no dispersion term, so can put a state that dispersion binds, as it does a large adsorbed molecule, far too high. The methods' agreement is therefore also counted without it. A search with twice the effort and another seed led DFT to a highest saddle or a product over 0.1 eV lower in 8 of 28 repeated cases (by up to 1.19 eV), and to another sort of outcome in 3. On bare oxides alone, it found a lower one in 4 of 7. Products in which the halogen has also taken the site of one of the surface's O weren't sought, so the series leave out the few that turned up. "], "members": [{"member": "SnO₂", "note": "O* + SF₄ → O–SF₃* + F*. It's to the product of this one path. Its own record lists a doubt.", "r²SCAN+rVV10": -2.1, "HSE06-D3(BJ)": -1.98, "rev-vdW-DF2": -1.71, "RPBE": -0.91, "ωB97M-V": -2.11}, {"member": "TiO₂", "note": "O* + SF₄ → O–SF₃* + F*. It's to the lowest product that was found, and not the path's own. In that product the ligand is mainly on another metal atom than the reacting one. Its own record lists a doubt.", "r²SCAN+rVV10": -1.78, "HSE06-D3(BJ)": -1.64, "rev-vdW-DF2": -1.52, "RPBE": -0.49, "ωB97M-V": -1.77}], "agreement": {"margin": 0.03, "all methods but RPBE": {"on_each_member's_sign": {"agree": 2, "disagree": 0}, "on_each_pair's_order": {"agree": 1, "disagree": 0}}, "all methods": {"on_each_member's_sign": {"agree": 2, "disagree": 0}, "on_each_pair's_order": {"agree": 1, "disagree": 0}}, "HSE06-D3(BJ) against r²SCAN+rVV10": {"on_each_member's_sign": {"agree": 2, "disagree": 0}, "on_each_pair's_order": {"agree": 1, "disagree": 0}, "mean_difference": 0.13, "mean_absolute_difference_as_percent_of_the_mean_size": 6.7, "mean_absolute_difference_in_changes_between_members_as_percent_of_their_mean_size": 6.3}, "rev-vdW-DF2 against r²SCAN+rVV10": {"on_each_member's_sign": {"agree": 2, "disagree": 0}, "on_each_pair's_order": {"agree": 1, "disagree": 0}, "mean_difference": 0.325, "mean_absolute_difference_as_percent_of_the_mean_size": 16.8, "mean_absolute_difference_in_changes_between_members_as_percent_of_their_mean_size": 40.6}, "ωB97M-V against r²SCAN+rVV10": {"on_each_member's_sign": {"agree": 2, "disagree": 0}, "on_each_pair's_order": {"agree": 1, "disagree": 0}, "mean_difference": 0.0, "mean_absolute_difference_as_percent_of_the_mean_size": 0.5, "mean_absolute_difference_in_changes_between_members_as_percent_of_their_mean_size": 6.2}, "RPBE against r²SCAN+rVV10": {"on_each_member's_sign": {"agree": 2, "disagree": 0}, "on_each_pair's_order": {"agree": 1, "disagree": 0}, "mean_difference": 1.24, "mean_absolute_difference_as_percent_of_the_mean_size": 63.9, "mean_absolute_difference_in_changes_between_members_as_percent_of_their_mean_size": 31.3}}}]}